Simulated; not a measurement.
{"material": "amorphous Si₈₀La₁₀Mg₁₀ oxide", "family": "silicate, aluminate and oxynitride glasses", "design": {"Al": 0, "Mg": 10, "Sr": 0, "La": 10, "Y": 0, "Sc": 0, "Ta": 0, "Ti": 0, "nitrogen": 0}, "nominal_atomic_percent": {"Si": 28.07, "La": 3.51, "Mg": 3.51, "O": 64.91}, "method": "One small cell of this glass, which a learned potential quenched from the melt. r²SCAN in the DFT code relaxed the atoms without spin, in a cell whose volume the potential had set, and HSE06 was run on the result. A gap lies between a cell's highest filled and lowest empty levels at Γ, so tail and defect states count. The formation energy is from the elements' crystals and O₂ and N₂ molecules, with no correction. The quench is many orders of magnitude faster than any real melt's, and the glass has no hydrogen or pores, so a deposited film may be denser or lighter. This composition may crystallise or unmix when it is really melted.", "check_against_measurements": "None of these values has been checked against measurements.", "atoms_in_the_cell": {"La": 4, "Mg": 3, "O": 53, "Si": 22}, "shows_crystalline_order": false, "formation_energy_ev_per_atom": -3.018, "r2scan_gap_ev": 3.647, "hse06_gap_ev": 5.333, "relaxation": {"converged": true, "steps": 8, "energy_change_ev": -0.145, "largest_force_left_ev_per_angstrom": 0.021}, "structure_from_the_learned_potential": {"cubic_cell_side_angstrom": 10.731, "positions_angstrom": {"La": [[0.972, 1.58, 6.06], [6.26, 5.383, 4.39], [0.925, 4.956, 0.814], [9.851, 9.29, 0.455]], "Mg": [[7.854, 0.463, 9.603], [3.061, 5.378, 5.781], [0.359, 7.211, 3.458]], "O": [[1.542, 3.224, 4.096], [2.865, 8.29, 5.834], [7.985, 9.119, 9.81], [5.353, 9.195, 6.01], [2.569, 4.408, 9.529], [3.888, 2.567, 8.492], [0.17, 2.953, 0.039], [6.64, 0.738, 5.507], [3.901, 0.394, 9.982], [7.925, 0.304, 0.841], [2.263, 3.782, 6.836], [1.346, 5.781, 4.874], [9.423, 8.232, 2.513], [1.242, 2.166, 8.538], [8.717, 3.28, 7.428], [5.938, 6.193, 2.258], [2.509, 8.939, 10.677], [3.65, 1.928, 3.485], [1.619, 7.37, 1.878], [2.675, 3.952, 1.864], [0.433, 8.544, 4.799], [10.583, 5.105, 2.945], [10.241, 3.777, 5.374], [9.619, 5.554, 8.379], [7.029, 5.294, 7.594], [4.902, 6.097, 6.33], [8.382, 9.804, 4.411], [5.068, 4.097, 10.599], [7.555, 3.632, 5.02], [1.222, 10.225, 6.668], [3.021, 0.117, 1.713], [4.714, 7.661, 4.015], [7.858, 7.132, 4.46], [3.888, 10.165, 4.078], [7.68, 4.038, 9.748], [1.244, 0.448, 10.576], [8.963, 7.972, 7.678], [9.144, 1.488, 5.503], [5.563, 0.596, 2.212], [7.316, 10.102, 7.623], [3.937, 4.422, 4.254], [6.769, 8.706, 2.637], [10.526, 7.48, 9.87], [4.331, 8.253, 1.55], [3.234, 6.275, 0.242], [4.678, 5.917, 8.851], [7.855, 1.386, 3.242], [6.851, 2.685, 1.191], [0.755, 7.542, 7.339], [6.344, 7.718, 8.131], [6.161, 1.84, 9.556], [5.0, 0.48, 7.59], [9.75, 0.831, 9.439]], "Si": [[6.06, 10.483, 6.634], [2.464, 3.285, 8.328], [5.493, 7.692, 2.533], [4.14, 8.833, 4.993], [3.047, 3.443, 3.332], [6.453, 3.249, 10.48], [0.522, 4.537, 4.307], [2.702, 10.54, 0.175], [4.088, 0.514, 2.866], [0.315, 1.649, 9.873], [8.147, 8.404, 3.54], [3.969, 5.158, 10.051], [8.01, 0.611, 4.631], [4.713, 1.284, 8.932], [10.222, 7.134, 8.316], [8.805, 3.119, 5.805], [5.724, 6.285, 7.686], [1.238, 8.655, 6.156], [8.297, 4.584, 8.322], [7.654, 8.631, 8.324], [7.053, 1.183, 1.846], [2.908, 7.718, 0.976]]}}, "structure_relaxed_by_dft": {"cubic_cell_side_angstrom": 10.731, "positions_angstrom": {"La": [[0.981, 1.55, 6.075], [6.259, 5.386, 4.38], [0.896, 4.914, 0.874], [9.848, 9.21, 0.474]], "Mg": [[7.895, 0.438, 9.595], [3.071, 5.375, 5.763], [0.371, 7.198, 3.494]], "O": [[1.538, 3.207, 4.14], [2.861, 8.301, 5.805], [7.99, 9.121, 9.791], [5.341, 9.211, 5.996], [2.576, 4.424, 9.539], [3.904, 2.582, 8.493], [0.132, 2.944, 0.025], [6.637, 0.737, 5.487], [3.89, 0.386, 9.965], [7.925, 0.334, 0.818], [2.296, 3.806, 6.852], [1.34, 5.785, 4.922], [9.42, 8.218, 2.518], [1.271, 2.181, 8.541], [8.664, 3.27, 7.408], [5.933, 6.201, 2.241], [2.473, 8.943, 10.714], [3.66, 1.931, 3.502], [1.617, 7.356, 1.9], [2.635, 3.9, 1.881], [0.414, 8.553, 4.813], [10.605, 5.095, 2.989], [10.25, 3.787, 5.428], [9.611, 5.539, 8.354], [7.028, 5.322, 7.57], [4.881, 6.106, 6.337], [8.395, 9.794, 4.42], [5.058, 4.1, 10.625], [7.583, 3.617, 4.955], [1.272, 10.224, 6.658], [3.025, 0.15, 1.707], [4.731, 7.658, 4.008], [7.85, 7.12, 4.451], [3.889, 10.159, 4.058], [7.663, 4.044, 9.73], [1.247, 0.465, 10.583], [8.942, 7.94, 7.646], [9.153, 1.48, 5.494], [5.569, 0.625, 2.214], [7.324, 10.089, 7.599], [3.925, 4.43, 4.24], [6.773, 8.719, 2.632], [10.495, 7.46, 9.848], [4.319, 8.277, 1.565], [3.247, 6.283, 0.27], [4.705, 5.915, 8.877], [7.878, 1.369, 3.225], [6.856, 2.715, 1.206], [0.743, 7.562, 7.342], [6.322, 7.736, 8.124], [6.156, 1.842, 9.581], [5.025, 0.496, 7.592], [9.773, 0.831, 9.367]], "Si": [[6.068, 10.48, 6.622], [2.473, 3.311, 8.339], [5.502, 7.696, 2.522], [4.143, 8.823, 4.969], [3.032, 3.434, 3.357], [6.443, 3.266, 10.488], [0.532, 4.535, 4.355], [2.698, 10.542, 0.175], [4.096, 0.519, 2.865], [0.318, 1.649, 9.858], [8.14, 8.392, 3.543], [3.971, 5.177, 10.072], [8.015, 0.6, 4.622], [4.719, 1.297, 8.936], [10.205, 7.128, 8.292], [8.801, 3.12, 5.779], [5.715, 6.296, 7.68], [1.242, 8.651, 6.144], [8.281, 4.588, 8.292], [7.655, 8.622, 8.31], [7.061, 1.195, 1.838], [2.899, 7.721, 1.009]]}}, "run_times": ["a learned potential's quench at 7 K/ps in LAMMPS, 4 melts to a run, 4 runs (399 atoms): 3,033 to 3,108 s each on 4 vCPUs (AMD EPYC).", "a learned potential's quench of 6 small cells in LAMMPS (80 atoms): 210 s on 4 vCPUs (AMD EPYC).", "r²SCAN relaxation, 6 runs (80 to 82 atoms): 30 to 78 s each on 16 vCPUs (Intel Xeon).", "r²SCAN single point, 6 runs (80 to 82 atoms): 9 to 14 s each on 16 vCPUs (Intel Xeon).", "HSE06 single point, 6 runs (80 to 82 atoms): 14 to 39 s each on 16 vCPUs (AMD EPYC, Intel Xeon)."]}